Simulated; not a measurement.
{"formula": "Ca2RhIn", "space_group": "Cm", "property": "orbital make-up of the electronic states", "method": {"name": "r²SCAN+rVV10, with Löwdin's projections of the states", "program": "our DFT code", "known_error": "In our tests on 61 crystals, our DFT code and VASP agreed within 0.05 eV on a centre and 1 point on a share nine times in ten, but another choice of orbitals often changes a share by 10 to 60% of itself, and typically moves a centre by 0.1 eV, or by 0.3 for an early metal's d and 0.7 for a metal's p."}, "notes": ["Our DFT code projects the states on free atoms' orbitals, made orthogonal by Löwdin's method, and our own script averages over energy, so counts and shares are approximate.", "A shell's centre is the mean energy of the middle 80% of its filled states, over all its element's atoms, and its marks are the means around their 10% and 90% points. Its count includes its share of the bonds, so a formally empty shell has one too.", "Energies are from the Fermi level, and states are counted down to −12 eV, or −17 for In 5s and In 5p. A shell may have gaps between its marks, so its centre is a mean and needn't be a level. Weight in a distant band can pull a mark far out, and the centre too.", "Densities of states are of both spins, and are converged to about 5%, except beside narrow peaks and in dips. Those at the Fermi level are averaged over about 0.1 eV, so beside a steep edge they take in its tail.", "The rest of the states lies in shells that aren't named, such as most elements' outer s, or in no orbital, as between the atoms. Most metals' empty p shells aren't projected on, so their neighbours' counts and shares take in part of that weight.", "The empty d shell of Ca is projected on for the shares, and not for the counts.", "The d shell of Ca is wide enough to take in part of the neighbours' states, so its weight at the Fermi level can be too high.", "These states are calculated without spin–orbit coupling, which would split In 5p."], "caution": "The crystal's structure or ground state is in some doubt; see the notes after the results.", "structure": {"cell": {"a": 8.992, "b": 4.189, "c": 6.2, "beta": 115.72}, "sites": [["Ca", "2a", 0, 0, 0], ["Ca", "2a", 0.1786, 0, 0.609], ["Rh", "2a", 0.4682, 0, 0.2935], ["In", "2a", 0.7811, 0, 0.304]], "relaxed_in": "r²SCAN+rVV10", "starting_structure": "a guess, made by putting other elements into a known structure and scaling its cell"}, "values": {"filled_shells": {"Rh 4d": {"electrons_per_atom": 8.8, "centre_eV": -1.93, "lower_mark_eV": -2.8, "upper_mark_eV": -1.1}, "In 5s": {"electrons_per_atom": 1.5, "centre_eV": -5.74, "lower_mark_eV": -6.7, "upper_mark_eV": -2.3}, "In 5p": {"electrons_per_atom": 2.8, "centre_eV": -2.03, "lower_mark_eV": -3.2, "upper_mark_eV": -0.3}}, "states_at_the_fermi_level_per_eV_per_atom": 0.59, "mean_states_per_eV_per_atom_in_ranges_from_the_fermi_level": {"−1.5 to 0 eV": 0.58, "−0.3 to 0 eV": 0.61, "0 to 0.3 eV": 0.57, "0 to 1.5 eV": 0.56}, "shares_at_the_fermi_level_percent": {"In 5p": 33, "Ca 3d": 32, "Rh 4d": 20, "In 5s": 2, "the rest": 14}, "states_at_the_fermi_level_per_eV_per_atom_of_its_element": {"Ca 3d": 0.37, "Rh 4d": 0.47, "In 5s": 0.047, "In 5p": 0.78}}, "ground_state": {"method": "r²SCAN+rVV10", "program": "our DFT code", "energy_above_hull_meV_per_atom": 154, "magnetic_order": "none"}, "notes_on_the_results": {"notes": ["Within 1.5 eV of the Fermi level the density of states, per eV and atom and averaged over about 0.1 eV, is highest (1.03) at the lower end of that range. Within 1.5 eV of the Fermi level it is lowest (0.41) at +0.45 eV.", "The remaining notes are on the crystal's structure and ground state.", "The crystal's relaxation moved far from the starting structure.", "The crystal's strongest bonds, judged by their lengths, formed layers before its relaxation, and now form a three-dimensional network."]}, "run_times": {"this_property": ["Our DFT code, r²SCAN+rVV10 single point with density of states, 2 runs (4 atoms, 700 k-points, 3,888-point k-mesh for the density of states): 29 to 39 s each on 16 vCPUs (AMD EPYC).", "Of these, the runs added for the analysis of the shells (methods run: r²SCAN+rVV10) used 7.7 vCPU-minutes.", "Of these, the runs added for the analysis of the Fermi level (methods run: r²SCAN+rVV10) used 10 vCPU-minutes.", "A calculation may also rest on runs that weren't added for it."]}}